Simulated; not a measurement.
{"formula": "LaPtP", "space_group": "P6_3/mmc", "property": "plasma frequency and Fermi velocity", "method": {"name": "r²SCAN", "program": "The DFT code and BoltzTraP2 26.3.1", "known_error": "In our tests on 28 metals, its plasma frequencies missed the measured ones by 13% in the median and were mostly too high, most of all in the magnets Fe and FeSn, at 1.7 and 2.6 times the measured."}, "notes": ["BoltzTraP2 interpolated the bands from 208 irreducible k-points. The sums over the Fermi surface are at 300 K, without spin–orbit coupling. The plasma frequency is Drude's, unscreened. All electrons are taken to have one mean free path λ, which isn't calculated. Correlations that make electrons heavier are left out."], "values": {"plasma_frequency_eV": 2.1, "rms_fermi_velocity_1e5_m_per_s": 3.66, "resistivity_times_mean_free_path_1e-16_ohm_m2": 45.5, "lowest_plasma_frequency_eV": 1.5, "highest_plasma_frequency_eV": 2.34, "resistivity_times_mean_free_path_along_best_axis_1e-16_ohm_m2": 38.7, "resistivity_times_mean_free_path_along_worst_axis_1e-16_ohm_m2": 70.6}, "structure": {"cell": {"a": 4.236, "c": 16.38}, "sites": [["La", "2a", 0, 0, 0], ["La", "2b", 0, 0, 0.25], ["Pt", "4f", "1/3", "2/3", 0.1264], ["P", "4f", "1/3", "2/3", 0.6235]], "relaxed_in": "r²SCAN", "starting_structure": "a guess, made by putting other elements into another crystal's structure, and relaxing or resizing it with learned potentials"}, "ground_state": {"method": "r²SCAN", "program": "dft", "energy_above_hull_meV_per_atom": 0, "magnetic_order": "none"}, "notes_on_the_results": {"notes": ["The plasma frequency is 2.34 eV in the ab plane and 1.50 along c, with a root mean square of 2.10. On their own k-mesh, these sums have 0.27 states per eV and atom at the Fermi level.", "The resistivity times λ is 38.7 × 10⁻¹⁶ Ω m² in the ab plane and 70.6 along c, with a harmonic mean of 45.5."]}, "run_times": {"this_property": ["r²SCAN single point with band energies (12 atoms, 243 k-points, bands at 32 k-points): 31 s on 4 vCPUs (Intel Xeon).", "r²SCAN single point with band energies, 4 runs (12 atoms, 243 k-points): from 8 s (bands at 90 k-points) to 31 s (bands at 320 k-points) on 16 vCPUs, summing to 72 s.", "BoltzTraP2, band interpolation and Boltzmann transport, 3 runs (12 atoms, 11 bands): from 3 s (32 irreducible k-points) to 4 s (90 irreducible k-points) on 4 vCPUs (AMD EPYC), summing to 10 s.", "Together these used 22 vCPU-minutes."]}}